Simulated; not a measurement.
{"material": "P6₃/mmc MgMoN₂(0001) on P4bm Ba₂TiSi₂O₈(100)", "family": "junctions of semiconductors and insulators", "design": {"substrate": "Ba2TiSi2O8", "film": "MgMoN2", "fit": 1}, "method": "One abrupt interface between two stoichiometric slabs in vacuum, at 0 K, with the film strained to the substrate. Indices are on the axes of each space group's standard setting. Each crystal was relaxed beforehand in r²SCAN+rVV10 in VASP. The learned potential PET-MAD ranked its faces and endings, and with D3 chose the arrangement, and but for magnetic metals and some other magnets set the film's thinning and inner displacements and each slab's far face, which DFT holds as they are. r²SCAN+rVV10 in our DFT code (PAW, 480 eV, dipole correction) relaxed up to 6 Å on each side of the interface, and the same atoms of each slab alone, for up to three pairs of endings. The values are those of the pair with the highest work of separation less the cost of its two cuts, which is the potential's less what the bare slabs gain in DFT. Band edges are those of the unstrained bulk crystals in HSE06, plus any spin–orbit shift from r²SCAN in VASP, lined up by the atoms' potentials in each slab's middle, and followed to the interface along any field there.", "check_against_measurements": {"summary": "The valence offsets were compared with published measurements on 103 pairs, whatever face was measured, and the conduction offsets on 40, many of them derived from measured gaps. They were 0.91 and 0.93 eV off (root mean square). Half of the valence offsets were within 0.38 eV, but 19 missed by over 1 eV, and the worst by 3.9 eV. Sorted afterwards, those with a face that is said to be made neutral by a partly filled plane, or with a warning of a field, did no better than predicting no change, and those with a gap of over 6 eV were about 1.2 eV off. The work and the dipole are unchecked. About a fifth of the library was added after this comparison: most of its magnets, ordered alloys and semimetals, every crystal of over 24 atoms, and those with Pr, Nd or a noble gas.", "properties": {"valence offset": {"bar": "missed, with a mean error in a change of 0.92 eV, against a bar of 0.35 and 1.76 for predicting no change", "least_change_taken_as_resolved": "0.95 eV"}, "conduction offset": {"bar": "missed, with a mean error in a change of 0.70 eV, against a bar of 0.35 and 1.42 for predicting no change", "least_change_taken_as_resolved": "0.95 eV"}}}, "warnings": ["Only those faces of Ba₂TiSi₂O₈ that have small cells were tried, so it may have one of lower energy.", "Nothing tests how far the two crystals would react in time, or whether this interface could be grown. Other faces, endings or oxygen contents can give very different values."], "caution": "Some of these results are doubtful; see the notes after them.", "substrate": {"formula": "Ba2TiSi2O8", "space_group": "P4bm", "lattice_lengths_A": [8.534, 8.534, 5.156], "face": "(100)", "cells_in_the_ending": 1, "outer_planes_before_relaxing": "O, Ba at 1.0 Å, SiO at 1.4 Å, O at 1.8 Å", "on_the_relaxed_bare_face": "each element's outermost atom lies at a depth of 0.0 Å for O, 0.8 Å for Ba, 1.2 Å for Si and 2.6 Å for Ti", "hse06_gap_eV": 5.86, "r2scan_rvv10_gap_without_spin_orbit_coupling_eV": 4.41, "spin_orbit_coupling_included": true, "bare_ionisation_energy_eV": 7.59, "bare_electron_affinity_eV": 1.73}, "film": {"formula": "MgMoN2", "space_group": "P6_3/mmc", "lattice_lengths_A": [2.906, 2.906, 10.504], "face": "(0001)", "cells_in_the_ending": 2, "outer_planes_before_relaxing": "Mg, N₂ at 1.3 Å, Mo₂ at 2.6 Å", "on_the_relaxed_bare_face": "each element's outermost atom lies at a depth of 0.0 Å for Mg, 1.1 Å for N and 2.4 Å for Mo", "note": "The lattice lengths are the unstrained crystal's, and the bare levels the strained film's.", "hse06_gap_eV": 1.28, "r2scan_rvv10_gap_without_spin_orbit_coupling_eV": 0.87, "spin_orbit_coupling_included": true, "bare_ionisation_energy_eV": 3.21, "bare_electron_affinity_eV": 1.93}, "fit": "6 cells of MgMoN₂(0001) on 1 of Ba₂TiSi₂O₈(100), with [1-100] along [001], in 44.0 Å² and 185 atoms; the film is strained by +2.4% and −2.1% in the plane and +0.1% along its normal", "values": {"valence_offset_eV": 4.31, "conduction_offset_eV": -0.27, "work_of_separation_J_per_m2": 1.23, "shortest_distance_across_A": 1.87, "interface_dipole_eV": -0.08, "alignment": "straddling (type I), with the lower conduction edge in MgMoN₂ and the higher valence edge in MgMoN₂"}, "standard_errors": {}, "definitions": {"valence_offset_eV": "The film's valence edge less the substrate's.", "conduction_offset_eV": "The film's conduction edge less the substrate's.", "work_of_separation_J_per_m2": "The energy to part the interface into two relaxed slabs, with the film still strained.", "shortest_distance_across_A": "The shortest distance between an atom of the substrate and one of the film.", "interface_dipole_eV": "How far joining raises the film's levels against the substrate's, from where a common vacuum level puts them."}, "search": ["the learned potential PET-MAD, with D3's dispersion, relaxed 32 placings, and has a work of separation of 1.69 J/m² for this one", "Ba₂TiSi₂O₈ ends, before relaxing and in one cell of its face, in O, Ba at 1.0 Å, SiO at 1.4 Å, O at 1.8 Å", "MgMoN₂(0001) is made neutral by a partly filled outer plane, and ends, before relaxing and in 2 cells of its face, in Mg, N₂ at 1.3 Å, Mo₂ at 2.6 Å"], "other_endings": [], "bonding": "shortest distance across 1.87 Å (Mg–O, the film's atom first); contacts within 1.17 times their covalent radii and 0.7 Å of both atoms' shortest: Mg–O 6.8 per nm² at 1.87–2.37 Å, Mg–Si 2.3 per nm² at 2.71 Å, Mg–Ti 2.3 per nm² at 3.35 Å", "structure": {"cell_A": [[5.156, 0.0, 0.0], [0.0, 8.534, 0.0], [0.0, 0.0, 64.0]], "symbols": "O Ba Si O O Ti O O O O Si Ba O O Ba Si O O Ti O O O O Si Ba O O Ba Si O O Ti O O O O Si Ba O O Ba Si O O Ti O O O O Si Ba O O Ba Si O O Ti O O O O Si Ba O Mg N N Mo Mo N N Mg Mg N N Mo Mo N N Mg Mg N N Mo Mo N N Mg Mg N N Mo Mo N N Mg Mg N N Mo Mo N N Mg Mg N N Mo Mo N N Mg Mg N N Mo Mo N N Mg Mg N N Mo Mo N N Mg Mg N N Mo Mo N N Mg Mg N N Mo Mo N N Mg Mg N N Mo Mo N N Mg Mg N N Mo Mo N N Mg Mg N N Mo Mo N N Mg Mg N N Mo Mo N N Mg Mg N N Mo Mo N N Mg", "substrate_atoms": 65, "positions_from_the_learned_potential_A": [[2.99, 4.75, 7.65], [5.01, 3.49, 8.39], [2.45, 5.61, 8.87], [0.86, 5.6, 9.07], [3.02, 7.14, 9.16], [2.59, 0.08, 10.23], [0.94, 0.11, 10.51], [3.09, 4.7, 10.22], [3.16, 1.97, 10.23], [0.94, 3.3, 10.99], [2.53, 3.33, 10.99], [0.02, 5.88, 11.48], [3.29, 7.96, 11.85], [3.18, 3.44, 12.49], [0.01, 1.59, 12.8], [2.62, 7.44, 13.25], [1.04, 7.46, 13.31], [3.33, 6.03, 13.64], [2.76, 4.27, 14.3], [1.06, 4.27, 14.3], [3.25, 0.0, 14.3], [3.33, 2.5, 14.96], [1.05, 1.07, 15.37], [2.64, 1.09, 15.39], [5.14, 7.06, 15.78], [3.33, 4.93, 16.06], [3.33, 0.66, 16.8], [5.14, 2.79, 17.09], [2.64, 5.36, 17.47], [1.05, 5.34, 17.49], [3.33, 6.77, 17.91], [2.76, 0.0, 18.57], [1.06, 0.0, 18.57], [3.25, 4.27, 18.57], [3.33, 1.77, 19.22], [1.05, 3.19, 19.64], [2.64, 3.17, 19.66], [5.14, 5.75, 20.04], [3.33, 7.88, 20.33], [3.33, 3.61, 21.07], [5.14, 1.48, 21.35], [2.64, 7.44, 21.74], [1.05, 7.46, 21.76], [3.33, 6.03, 22.17], [2.76, 4.27, 22.83], [1.06, 4.27, 22.83], [3.25, 0.0, 22.83], [3.33, 2.5, 23.49], [1.08, 1.05, 23.92], [2.67, 1.07, 23.96], [0.01, 7.08, 24.27], [3.38, 5.07, 24.53], [3.29, 0.6, 25.41], [0.07, 2.94, 25.39], [2.65, 5.23, 25.96], [1.07, 5.4, 25.91], [3.33, 6.48, 26.79], [2.69, 8.38, 27.15], [1.03, 8.12, 27.08], [2.95, 3.71, 26.58], [2.88, 1.53, 28.23], [0.73, 3.22, 27.91], [2.3, 3.05, 27.96], [0.3, 5.79, 28.47], [3.02, 3.92, 29.11], [0.56, 3.63, 56.35], [1.47, 5.06, 55.18], [4.08, 3.63, 55.11], [4.91, 5.05, 53.87], [2.36, 3.63, 53.95], [1.51, 5.06, 52.64], [4.05, 3.64, 52.59], [0.63, 3.64, 51.3], [3.2, 5.06, 51.3], [4.92, 5.06, 49.96], [2.35, 3.64, 49.96], [1.49, 5.06, 48.66], [4.07, 3.64, 48.66], [4.93, 5.06, 47.37], [2.35, 3.64, 47.37], [0.63, 3.64, 46.03], [3.21, 5.06, 46.03], [1.49, 5.06, 44.7], [4.07, 3.64, 44.7], [4.92, 5.06, 43.4], [2.34, 3.64, 43.4], [1.49, 5.06, 42.11], [4.07, 3.64, 42.11], [0.63, 3.64, 40.77], [3.21, 5.06, 40.77], [4.92, 5.06, 39.44], [2.35, 3.64, 39.44], [1.49, 5.06, 38.14], [4.07, 3.64, 38.14], [4.93, 5.06, 36.85], [2.35, 3.64, 36.85], [0.63, 3.64, 35.52], [3.22, 5.06, 35.51], [1.48, 5.06, 34.23], [4.1, 3.63, 34.2], [4.94, 5.06, 32.89], [2.35, 3.63, 32.95], [1.46, 5.07, 31.71], [4.08, 3.63, 31.69], [3.08, 5.02, 30.6], [0.56, 6.48, 56.35], [1.47, 7.9, 55.18], [4.08, 6.48, 55.11], [4.91, 7.9, 53.87], [2.36, 6.48, 53.95], [1.51, 7.9, 52.64], [4.05, 6.48, 52.59], [0.63, 6.48, 51.3], [3.2, 7.9, 51.3], [4.92, 7.9, 49.96], [2.35, 6.48, 49.96], [1.49, 7.9, 48.66], [4.07, 6.48, 48.66], [4.93, 7.9, 47.37], [2.35, 6.48, 47.37], [0.63, 6.48, 46.03], [3.21, 7.9, 46.03], [1.49, 7.9, 44.7], [4.07, 6.48, 44.7], [4.92, 7.9, 43.4], [2.34, 6.48, 43.4], [1.49, 7.9, 42.11], [4.07, 6.48, 42.11], [0.63, 6.48, 40.77], [3.21, 7.9, 40.77], [4.92, 7.9, 39.44], [2.35, 6.48, 39.44], [1.49, 7.9, 38.14], [4.07, 6.48, 38.14], [4.93, 7.9, 36.85], [2.35, 6.48, 36.85], [0.62, 6.49, 35.51], [3.21, 7.91, 35.5], [1.48, 7.91, 34.2], [4.08, 6.49, 34.17], [4.94, 7.91, 32.84], [2.33, 6.49, 32.94], [1.5, 7.9, 31.68], [4.05, 6.48, 31.61], [3.09, 7.9, 30.39], [0.56, 0.79, 56.35], [1.47, 2.21, 55.18], [4.08, 0.79, 55.11], [4.91, 2.21, 53.87], [2.36, 0.79, 53.95], [1.51, 2.21, 52.64], [4.05, 0.79, 52.59], [0.63, 0.79, 51.3], [3.2, 2.21, 51.3], [4.92, 2.21, 49.96], [2.35, 0.79, 49.96], [1.49, 2.21, 48.66], [4.07, 0.79, 48.66], [4.93, 2.21, 47.37], [2.35, 0.79, 47.37], [0.63, 0.79, 46.03], [3.21, 2.21, 46.03], [1.49, 2.21, 44.7], [4.07, 0.79, 44.7], [4.92, 2.21, 43.4], [2.34, 0.79, 43.4], [1.49, 2.21, 42.11], [4.07, 0.79, 42.11], [0.63, 0.79, 40.77], [3.21, 2.21, 40.77], [4.92, 2.21, 39.44], [2.35, 0.79, 39.44], [1.49, 2.21, 38.14], [4.07, 0.79, 38.14], [4.93, 2.21, 36.85], [2.35, 0.79, 36.85], [0.63, 0.79, 35.51], [3.22, 2.21, 35.51], [1.49, 2.2, 34.21], [4.09, 0.79, 34.15], [4.97, 2.21, 32.86], [2.35, 0.79, 32.91], [1.57, 2.22, 31.67], [4.05, 0.8, 31.59], [3.35, 2.27, 30.29]], "relaxed_positions_A": [[2.99, 4.75, 7.65], [5.01, 3.49, 8.39], [2.45, 5.61, 8.87], [0.86, 5.6, 9.07], [3.02, 7.14, 9.16], [2.59, 0.08, 10.23], [0.94, 0.11, 10.51], [3.09, 4.7, 10.22], [3.16, 1.97, 10.23], [0.94, 3.3, 10.99], [2.53, 3.33, 10.99], [0.02, 5.88, 11.48], [3.29, 7.96, 11.85], [3.18, 3.44, 12.49], [0.01, 1.59, 12.8], [2.62, 7.44, 13.25], [1.04, 7.46, 13.31], [3.33, 6.03, 13.64], [2.76, 4.27, 14.3], [1.06, 4.27, 14.3], [3.25, 0.0, 14.3], [3.33, 2.5, 14.96], [1.05, 1.07, 15.37], [2.64, 1.09, 15.39], [5.14, 7.06, 15.78], [3.33, 4.93, 16.06], [3.33, 0.66, 16.8], [5.14, 2.79, 17.09], [2.64, 5.36, 17.47], [1.05, 5.34, 17.49], [3.33, 6.77, 17.91], [2.76, 0.0, 18.57], [1.06, 0.0, 18.57], [3.25, 4.27, 18.57], [3.33, 1.77, 19.22], [1.05, 3.19, 19.64], [2.64, 3.17, 19.66], [5.14, 5.75, 20.04], [3.33, 7.88, 20.33], [3.33, 3.61, 21.07], [5.14, 1.48, 21.35], [2.64, 7.44, 21.74], [1.05, 7.46, 21.76], [3.33, 6.03, 22.17], [2.76, 4.27, 22.83], [1.06, 4.27, 22.83], [3.25, 0.0, 22.83], [3.33, 2.5, 23.49], [1.07, 1.06, 23.89], [2.66, 1.08, 23.96], [0.0, 7.09, 24.33], [3.37, 5.05, 24.52], [3.29, 0.59, 25.4], [0.06, 2.91, 25.41], [2.64, 5.22, 25.96], [1.06, 5.37, 25.91], [3.35, 6.48, 26.73], [2.68, 8.36, 27.15], [1.03, 8.1, 27.05], [2.97, 3.72, 26.6], [2.88, 1.51, 28.21], [0.73, 3.2, 27.9], [2.31, 3.03, 27.97], [0.26, 5.71, 28.46], [2.99, 3.93, 29.13], [0.56, 3.68, 56.39], [1.47, 5.1, 55.22], [4.08, 3.68, 55.15], [4.91, 5.1, 53.91], [2.36, 3.68, 53.99], [1.51, 5.1, 52.68], [4.05, 3.68, 52.63], [0.63, 3.68, 51.34], [3.2, 5.1, 51.34], [4.92, 5.1, 50.0], [2.35, 3.68, 50.0], [1.49, 5.1, 48.7], [4.07, 3.68, 48.7], [4.92, 5.1, 47.41], [2.35, 3.68, 47.41], [0.63, 3.68, 46.07], [3.21, 5.1, 46.07], [1.49, 5.1, 44.73], [4.07, 3.68, 44.73], [4.92, 5.1, 43.44], [2.34, 3.68, 43.44], [1.49, 5.1, 42.15], [4.07, 3.68, 42.15], [0.63, 3.68, 40.81], [3.21, 5.1, 40.81], [4.92, 5.1, 39.48], [2.35, 3.68, 39.48], [1.49, 5.1, 38.18], [4.07, 3.68, 38.18], [4.92, 5.1, 36.89], [2.35, 3.68, 36.89], [0.62, 3.68, 35.54], [3.21, 5.1, 35.53], [1.47, 5.11, 34.25], [4.09, 3.67, 34.22], [4.93, 5.1, 32.91], [2.33, 3.68, 32.97], [1.47, 5.11, 31.74], [4.07, 3.68, 31.71], [3.07, 5.06, 30.62], [0.56, 6.52, 56.39], [1.47, 7.94, 55.22], [4.08, 6.52, 55.15], [4.91, 7.94, 53.91], [2.36, 6.52, 53.99], [1.51, 7.95, 52.68], [4.05, 6.52, 52.63], [0.63, 6.52, 51.34], [3.2, 7.95, 51.34], [4.92, 7.95, 50.0], [2.35, 6.52, 50.0], [1.49, 7.95, 48.7], [4.07, 6.52, 48.7], [4.92, 7.95, 47.41], [2.35, 6.52, 47.41], [0.63, 6.52, 46.07], [3.21, 7.95, 46.07], [1.49, 7.95, 44.73], [4.07, 6.52, 44.73], [4.92, 7.95, 43.44], [2.34, 6.52, 43.44], [1.49, 7.95, 42.15], [4.07, 6.52, 42.15], [0.63, 6.52, 40.81], [3.21, 7.95, 40.81], [4.92, 7.95, 39.48], [2.35, 6.52, 39.48], [1.49, 7.95, 38.18], [4.07, 6.52, 38.18], [4.92, 7.95, 36.89], [2.35, 6.52, 36.89], [0.62, 6.53, 35.54], [3.21, 7.95, 35.52], [1.47, 7.95, 34.23], [4.08, 6.53, 34.2], [4.94, 7.95, 32.87], [2.32, 6.53, 32.96], [1.52, 7.94, 31.73], [4.04, 6.52, 31.63], [3.12, 7.96, 30.45], [0.56, 0.83, 56.39], [1.47, 2.25, 55.22], [4.08, 0.83, 55.15], [4.91, 2.25, 53.91], [2.36, 0.83, 53.99], [1.51, 2.26, 52.68], [4.05, 0.83, 52.63], [0.63, 0.84, 51.34], [3.2, 2.26, 51.34], [4.92, 2.26, 50.0], [2.35, 0.83, 50.0], [1.49, 2.26, 48.7], [4.07, 0.83, 48.7], [4.92, 2.26, 47.41], [2.35, 0.84, 47.41], [0.63, 0.83, 46.07], [3.21, 2.26, 46.07], [1.49, 2.26, 44.73], [4.07, 0.83, 44.73], [4.92, 2.26, 43.44], [2.34, 0.83, 43.44], [1.49, 2.26, 42.15], [4.07, 0.83, 42.15], [0.63, 0.83, 40.81], [3.21, 2.26, 40.81], [4.92, 2.26, 39.48], [2.35, 0.83, 39.48], [1.49, 2.26, 38.18], [4.07, 0.83, 38.18], [4.92, 2.26, 36.89], [2.35, 0.84, 36.89], [0.62, 0.83, 35.53], [3.21, 2.25, 35.53], [1.48, 2.25, 34.23], [4.09, 0.83, 34.18], [4.96, 2.26, 32.89], [2.34, 0.84, 32.94], [1.56, 2.27, 31.71], [4.04, 0.84, 31.62], [3.29, 2.32, 30.4]], "largest_force_eV_per_A": 0.055}, "notes_on_the_results": {"warnings": ["Alone, the slab of MgMoN₂ has states deep in its gap, as a face that isn't fully reconstructed does. Its bare levels, the dipole and the work may therefore be far from a real surface's, and so may the line-up where the crystals hardly bond.", "The joined cell has next to no gap in r²SCAN, so the offsets depend on how the states there are filled."]}, "run_times": ["structure search with the learned potential PET-MAD and D3 (185 atoms): 566 s on 16 vCPUs (AMD EPYC).", "r²SCAN+rVV10 potentials and edges of a bulk crystal in our DFT code, 2 runs (8 to 26 atoms): 4 to 10 s each on 16 vCPUs (AMD EPYC).", "HSE06 band edges of a bulk crystal in our DFT code (26 atoms): 10 s on 60 vCPUs (AMD EPYC).", "HSE06 band edges of a bulk crystal in our DFT code (8 atoms): 5 s on 16 vCPUs (AMD EPYC).", "r²SCAN+rVV10 relaxation of a slab in our DFT code, 3 runs (65 to 185 atoms): 73 to 735 s each on 16 vCPUs (AMD EPYC).", "r²SCAN+rVV10 single point of a slab in our DFT code, 3 runs (65 to 185 atoms): 55 to 359 s each on 16 vCPUs (AMD EPYC)."]}